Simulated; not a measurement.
{"material": "P6₃/mcm Y₅Si₃(10-10) on P4₂/nmc HfO₂(100)", "family": "metals on semiconductors and insulators", "design": {"substrate": "HfO2 P4_2/nmc", "film": "Y5Si3", "fit": 1}, "method": "One abrupt interface between two stoichiometric slabs in vacuum, at 0 K, with the film strained to the substrate. Indices are on the axes of each space group's standard setting. Each crystal was relaxed beforehand in r²SCAN+rVV10 in VASP. The learned potential PET-MAD ranked its faces and endings, and with D3 chose the arrangement, and but for magnetic metals and some other magnets set the film's thinning and inner displacements and each slab's far face, which DFT holds as they are. r²SCAN+rVV10 in our DFT code (PAW, 480 eV, dipole correction) relaxed up to 6 Å on each side of the interface, and the same atoms of each slab alone, for up to three pairs of endings. The values are those of the pair with the highest work of separation less the cost of its two cuts, which is the potential's less what the bare slabs gain in DFT. Band edges are those of the unstrained bulk crystals in HSE06, plus any spin–orbit shift from r²SCAN in VASP, lined up by the atoms' potentials in each slab's middle, and followed to the interface along any field there.", "check_against_measurements": {"summary": "The barriers were compared with published measurements on 249 pairs, whatever face was measured and with a pair's two barriers related by its measured gap, and were 0.45 eV off for electrons and 0.53 for holes (root mean square), with the largest misses on wide gaps. Their differences between two substrates under one metal beat predicting none, though for electrons only narrowly without the gaps of over 5 eV, but those between two metals on one substrate didn't: they were 0.44 eV off against 0.38, though 70% of those measured at 0.2 eV or more had the right sign. The works were compared with those of 62 pairs, mostly from liquid drops on ceramics or glass and then raised by 28% (the median by which the solid metals' calculated surface energies exceed their liquids' measured surface tensions), and were 0.76 J/m² too high on average, most of all on nitrides, SiC and diamond, and their differences were worse than predicting none (1.04 against 0.54 J/m²). The dipole is unchecked. Where two metals' barriers were calculated to differ by 0.65 eV or more, the measured difference was typically a third of that, so a ranking of metals is the calculation's, and may not hold in real contacts. The 25 electron barriers that were calculated at 0.6 eV or less, with 1.5 eV or more for holes, were 0.5 eV too low on average. About a fifth of the library was added after this comparison: most of its magnets, ordered alloys and semimetals, every crystal of over 24 atoms, and those with Pr, Nd or a noble gas. Eleven electron barriers with those metals, seven of them Cr's, were then 0.77 eV off, or 0.43 without Cr on BN, which was 2.2 eV too low. Three more were stopped unfinished.", "properties": {"electron barrier": {"bar": "missed, with an error in a change of substrate of 0.63 eV, against a bar of 0.40 and 1.31 for predicting no change", "least_change_taken_as_resolved": "0.65 eV"}, "hole barrier": {"bar": "missed, with an error in a change of substrate of 0.80 eV, against a bar of 0.40 and 1.71 for predicting no change", "least_change_taken_as_resolved": "0.8 eV"}}, "failed": {"a barrier's change between two metals on one substrate": "an error of 0.44 eV, against a bar of 0.40 and 0.38 for predicting no change", "work of separation": "an error in a change of 1.04 J/m², against a bar of 0.45 and 0.54 for predicting no change"}}, "known_limit": "Against measurements of liquid metals on crystals with a gap, this method's works of separation did worse than predicting no change. They are those of ideal, clean faces, and can be many times the measured ones, above all on diamond, SiC and nitrides.", "warnings": ["Nothing tests how far the two crystals would react in time, or whether this interface could be grown. Other faces, endings or oxygen contents can give very different values."], "caution": "Some of these results are doubtful; see the notes after them.", "substrate": {"formula": "HfO2", "space_group": "P4_2/nmc", "lattice_lengths_A": [3.564, 3.564, 5.152], "face": "(100)", "cells_in_the_ending": 1, "outer_planes_before_relaxing": "HfO₂, HfO₂ at 1.8 Å", "on_the_relaxed_bare_face": "each element's outermost atom lies at a depth of 0.0 Å for O and 0.3 Å for Hf", "hse06_gap_eV": 6.3, "r2scan_rvv10_gap_without_spin_orbit_coupling_eV": 5.16, "spin_orbit_coupling_included": true, "bare_ionisation_energy_eV": 7.18, "bare_electron_affinity_eV": 0.88}, "film": {"formula": "Y5Si3", "space_group": "P6_3/mcm", "lattice_lengths_A": [8.437, 8.437, 6.378], "face": "(10-10)", "cells_in_the_ending": 1, "outer_planes_before_relaxing": "Y₂, Y₂ at 0.7 Å, Si₂ at 1.1 Å, Si₂ at 2.6 Å", "on_the_relaxed_bare_face": "each element's outermost atom lies at a depth of 0.0 Å for Y and 0.7 Å for Si", "note": "The lattice lengths are the unstrained crystal's, and the bare levels the strained film's.", "bare_work_function_eV": 3.05}, "fit": "1 cell of Y₅Si₃(10-10) on 3 of HfO₂(100), with [0001] along [011], in 55.1 Å² and 131 atoms; the film is strained by +4.4% and −1.9% in the plane and −0.6% along its normal", "values": {"electron_barrier_eV": 1.16, "hole_barrier_eV": 5.15, "work_of_separation_J_per_m2": 2.57, "shortest_distance_across_A": 2.22, "interface_dipole_eV": 1.01}, "standard_errors": {}, "definitions": {"electron_barrier_eV": "The substrate's conduction edge less the Fermi level.", "hole_barrier_eV": "The Fermi level less the substrate's valence edge.", "work_of_separation_J_per_m2": "The energy to part the interface into two relaxed slabs, with the film still strained.", "shortest_distance_across_A": "The shortest distance between an atom of the substrate and one of the film.", "interface_dipole_eV": "How far joining raises the film's levels against the substrate's, from where a common vacuum level puts them."}, "search": ["the learned potential PET-MAD, with D3's dispersion, relaxed 30 placings of 3 pairs of endings, and has a work of separation of 2.82 J/m² for this one", "HfO₂ ends, before relaxing and in one cell of its face, in HfO₂, HfO₂ at 1.8 Å", "Y₅Si₃ ends, before relaxing and in one cell of its face, in Y₂, Y₂ at 0.7 Å, Si₂ at 1.1 Å, Si₂ at 2.6 Å"], "other_endings": ["in the same DFT with Y₅Si₃ ending in Y₂Si₂, Y₂ at 1.8 Å, Y₂ at 2.4 Å, Si₂ at 2.9 Å, which ranks 0.46 J/m² behind: electron barrier 2.13 eV, hole barrier 4.17 eV, dipole −0.02 eV and work of separation 2.10 J/m², with a bare work function of 2.99 eV for Y₅Si₃ and Y–O nearest across (its joined cell's furthest atom, of Y, moved 0.68 Å)", "in the same DFT with Y₅Si₃ ending in Si₂, Y₂ at 0.4 Å, Y₂ at 1.1 Å, Y₂Si₂ at 2.9 Å, which ranks 0.61 J/m² behind: electron barrier 1.64 eV, hole barrier 4.66 eV, dipole +1.82 eV and work of separation 1.98 J/m², with a bare work function of 4.34 eV for Y₅Si₃ and Y–O nearest across (its joined cell's furthest atom, of O, moved 2.29 Å; less sure, for a rearranged joined cell and the start of a reaction or of mixing)"], "bonding": "shortest distance across 2.22 Å (Y–O, the film's atom first); contacts within 1.17 times their covalent radii and 0.7 Å of both atoms' shortest: Y–O 14.5 per nm² at 2.22–2.50 Å, Si–Hf 3.6 per nm² at 2.74–2.89 Å", "structure": {"cell_A": [[3.564, 5.152, 0.0], [-7.128, 5.152, 0.0], [0.0, 0.0, 46.08]], "symbols": "Hf O O Hf O O Hf O O Hf O O Hf O O Hf O O Hf O O Hf O O Hf O O Hf O O Hf O O Hf O O Hf O O Hf O O Hf O O Hf O O Hf O O Hf O O Hf O O Hf O O Hf O O Hf O O Hf O O Hf O O Hf O O Hf O O Hf O O Hf O O Hf O O Hf O O Hf O O Hf O O Hf O O Y Y Si Si Y Y Y Y Si Si Si Si Y Y Y Y Y Y Si Si Y Y Y Y Si Si Si Si Y Y Y Y", "substrate_atoms": 99, "positions_from_the_learned_potential_A": [[-3.56, 7.2, 7.04], [-1.78, 6.06, 6.7], [-1.78, 8.49, 6.77], [-1.78, 4.68, 8.3], [-3.56, 5.85, 8.55], [-3.57, 8.47, 8.6], [-3.56, 7.67, 10.53], [-1.78, 6.72, 10.52], [-5.35, 4.14, 10.36], [-1.78, 5.15, 12.2], [-3.56, 6.19, 12.2], [-3.56, 8.77, 12.2], [-3.56, 7.73, 13.99], [-1.78, 6.69, 13.99], [-5.35, 4.11, 13.99], [-1.78, 5.15, 15.77], [-3.56, 6.19, 15.77], [-3.56, 8.77, 15.77], [-3.56, 7.73, 17.55], [-1.78, 6.69, 17.55], [-5.35, 4.11, 17.55], [-1.78, 5.15, 19.33], [-3.56, 6.19, 19.33], [-3.56, 8.77, 19.33], [-3.6, 7.71, 21.06], [-1.83, 6.62, 21.23], [-5.32, 4.01, 21.08], [-1.81, 5.13, 22.9], [-3.69, 6.24, 23.12], [-3.55, 8.86, 22.83], [-3.39, 7.8, 24.66], [-1.72, 6.47, 24.66], [-5.29, 3.98, 24.72], [-0.0, 2.05, 7.04], [-5.35, 6.06, 6.7], [1.78, 3.34, 6.77], [-5.35, 4.68, 8.3], [0.0, 0.69, 8.55], [-0.0, 3.31, 8.6], [0.0, 2.52, 10.53], [-5.35, 6.72, 10.52], [1.78, 4.14, 10.36], [-5.35, 5.15, 12.2], [0.0, 1.04, 12.2], [0.0, 3.61, 12.2], [0.0, 2.58, 13.99], [-5.35, 6.69, 13.99], [1.78, 4.11, 13.99], [-5.35, 5.15, 15.77], [0.0, 1.04, 15.77], [0.0, 3.61, 15.77], [0.0, 2.58, 17.55], [-5.35, 6.69, 17.55], [1.78, 4.11, 17.55], [-5.35, 5.15, 19.33], [0.0, 1.04, 19.33], [0.0, 3.61, 19.33], [0.01, 2.62, 21.06], [-5.38, 6.6, 21.19], [1.76, 4.05, 21.13], [-5.31, 5.03, 22.83], [0.23, 1.05, 23.41], [-0.04, 3.7, 22.9], [-0.15, 2.61, 24.71], [-3.94, 6.31, 26.03], [1.77, 3.65, 24.67], [-0.0, 7.2, 7.04], [1.78, 6.06, 6.7], [-1.78, 3.34, 6.77], [1.78, 4.68, 8.3], [0.0, 5.85, 8.55], [-3.57, 3.31, 8.6], [0.0, 7.67, 10.53], [-1.78, 1.57, 10.52], [-1.78, 4.14, 10.36], [1.78, 5.15, 12.2], [-0.0, 6.19, 12.2], [-3.56, 3.61, 12.2], [-3.56, 2.58, 13.99], [-1.78, 1.54, 13.99], [-1.78, 4.11, 13.99], [1.78, 5.15, 15.77], [-0.0, 6.19, 15.77], [-3.56, 3.61, 15.77], [-3.56, 2.58, 17.55], [-1.78, 1.54, 17.55], [-1.78, 4.11, 17.55], [1.78, 5.15, 19.33], [-0.0, 6.19, 19.33], [-3.56, 3.61, 19.33], [0.03, 7.69, 21.08], [-1.67, 1.47, 21.3], [-1.79, 4.05, 21.1], [1.78, 5.04, 22.98], [0.01, 6.21, 22.88], [-3.55, 3.66, 22.86], [-0.04, 7.62, 24.57], [1.68, 6.43, 24.72], [-1.84, 3.84, 24.71], [1.18, 2.17, 39.38], [-1.44, 7.85, 39.38], [-3.68, 5.66, 39.16], [-3.72, 9.5, 39.16], [-1.92, 4.36, 37.5], [1.66, 5.65, 37.5], [-3.69, 7.58, 36.83], [-5.48, 5.01, 36.86], [-0.59, 7.29, 36.63], [0.34, 2.73, 36.63], [-3.19, 5.28, 34.9], [2.93, 4.74, 34.9], [-0.13, 5.01, 34.48], [-1.92, 2.43, 34.48], [-1.94, 8.24, 33.86], [-5.46, 6.93, 33.86], [-2.84, 5.03, 32.08], [2.58, 4.99, 32.08], [-0.22, 3.15, 32.08], [-0.05, 6.88, 32.08], [-5.55, 6.82, 30.36], [-1.86, 8.27, 30.3], [-0.08, 5.0, 29.62], [-1.92, 2.47, 29.67], [3.0, 4.9, 29.27], [-3.22, 5.24, 29.31], [0.16, 2.64, 27.5], [-0.42, 7.41, 27.53], [-3.94, 7.63, 27.83], [-5.44, 4.86, 26.89], [1.75, 5.19, 26.54], [-2.02, 5.09, 26.53]], "relaxed_positions_A": [[-3.56, 7.2, 7.04], [-1.78, 6.06, 6.7], [-1.78, 8.49, 6.77], [-1.78, 4.68, 8.3], [-3.56, 5.85, 8.55], [-3.57, 8.47, 8.6], [-3.56, 7.67, 10.53], [-1.78, 6.72, 10.52], [-5.35, 4.14, 10.36], [-1.78, 5.15, 12.2], [-3.56, 6.19, 12.2], [-3.56, 8.77, 12.2], [-3.56, 7.73, 13.99], [-1.78, 6.69, 13.99], [-5.35, 4.11, 13.99], [-1.78, 5.15, 15.77], [-3.56, 6.19, 15.77], [-3.56, 8.77, 15.77], [-3.56, 7.73, 17.55], [-1.78, 6.69, 17.55], [-5.35, 4.11, 17.55], [-1.78, 5.15, 19.33], [-3.56, 6.19, 19.33], [-3.56, 8.77, 19.33], [-3.6, 7.72, 21.12], [-1.82, 6.68, 21.19], [-5.31, 4.07, 21.08], [-1.81, 5.16, 22.93], [-3.69, 6.27, 23.0], [-3.52, 8.87, 22.83], [-3.39, 7.87, 24.72], [-1.74, 6.56, 24.55], [-5.27, 4.06, 24.71], [-0.0, 2.05, 7.04], [-5.35, 6.06, 6.7], [1.78, 3.34, 6.77], [-5.35, 4.68, 8.3], [0.0, 0.69, 8.55], [-0.0, 3.31, 8.6], [0.0, 2.52, 10.53], [-5.35, 6.72, 10.52], [1.78, 4.14, 10.36], [-5.35, 5.15, 12.2], [0.0, 1.04, 12.2], [0.0, 3.61, 12.2], [0.0, 2.58, 13.99], [-5.35, 6.69, 13.99], [1.78, 4.11, 13.99], [-5.35, 5.15, 15.77], [0.0, 1.04, 15.77], [0.0, 3.61, 15.77], [0.0, 2.58, 17.55], [-5.35, 6.69, 17.55], [1.78, 4.11, 17.55], [-5.35, 5.15, 19.33], [0.0, 1.04, 19.33], [0.0, 3.61, 19.33], [0.01, 2.65, 21.13], [-5.39, 6.66, 21.12], [1.76, 4.11, 21.14], [-5.32, 5.06, 22.85], [0.18, 1.1, 23.28], [-0.09, 3.71, 22.9], [-0.19, 2.67, 24.75], [-3.94, 6.35, 25.99], [1.78, 3.71, 24.62], [-0.0, 7.2, 7.04], [1.78, 6.06, 6.7], [-1.78, 3.34, 6.77], [1.78, 4.68, 8.3], [0.0, 5.85, 8.55], [-3.57, 3.31, 8.6], [0.0, 7.67, 10.53], [-1.78, 1.57, 10.52], [-1.78, 4.14, 10.36], [1.78, 5.15, 12.2], [0.0, 6.19, 12.2], [-3.56, 3.61, 12.2], [-3.56, 2.58, 13.99], [-1.78, 1.54, 13.99], [-1.78, 4.11, 13.99], [1.78, 5.15, 15.77], [0.0, 6.19, 15.77], [-3.56, 3.61, 15.77], [-3.56, 2.58, 17.55], [-1.78, 1.54, 17.55], [-1.78, 4.11, 17.55], [1.78, 5.15, 19.33], [0.0, 6.19, 19.33], [-3.56, 3.61, 19.33], [0.04, 7.7, 21.13], [-1.69, 1.52, 21.21], [-1.8, 4.11, 21.09], [1.82, 5.09, 23.01], [0.04, 6.21, 22.83], [-3.56, 3.65, 22.86], [-0.05, 7.66, 24.64], [1.69, 6.49, 24.71], [-1.86, 3.92, 24.71], [1.18, 2.26, 39.39], [-1.44, 7.94, 39.39], [-3.68, 5.74, 39.18], [-3.72, 9.59, 39.17], [-1.92, 4.45, 37.51], [1.66, 5.74, 37.51], [-3.69, 7.67, 36.84], [-5.48, 5.09, 36.87], [-0.6, 7.37, 36.65], [0.34, 2.82, 36.65], [-3.2, 5.37, 34.91], [2.93, 4.82, 34.91], [-0.13, 5.09, 34.49], [-1.92, 2.52, 34.5], [-1.94, 8.33, 33.87], [-5.46, 7.02, 33.87], [-2.85, 5.12, 32.09], [2.57, 5.07, 32.09], [-0.22, 3.23, 32.09], [-0.05, 6.96, 32.09], [-5.57, 6.93, 30.34], [-1.84, 8.36, 30.29], [-0.1, 5.1, 29.68], [-1.91, 2.54, 29.65], [3.0, 4.97, 29.27], [-3.24, 5.29, 29.29], [0.14, 2.72, 27.47], [-0.42, 7.46, 27.49], [-3.91, 7.68, 27.82], [-5.45, 4.92, 26.89], [1.72, 5.26, 26.57], [-2.0, 5.12, 26.58]], "largest_force_eV_per_A": 0.07}, "notes_on_the_results": {"warnings": ["The joined cell has rearranged, moving an atom of O in HfO₂ by 1.9 Å, and another search could end elsewhere.", "The crystals have begun to react or mix, and the values include that. These atoms have lost at least half of their shortest bonds to their own crystal, and are bonded to the other: 1 O of HfO₂ (from Hf to Y)."]}, "run_times": ["structure search with the learned potential PET-MAD and D3 (131 atoms): 234 s on 16 vCPUs (Intel Xeon).", "r²SCAN+rVV10 potentials and edges of a bulk crystal in our DFT code (6 atoms): 4 s on 16 vCPUs (AMD EPYC).", "HSE06 band edges of a bulk crystal in our DFT code (6 atoms): 7 s on 16 vCPUs (AMD EPYC).", "r²SCAN+rVV10 relaxation of a slab in our DFT code, 6 runs (32 to 131 atoms): 41 to 964 s each on 16 vCPUs (AMD EPYC, Intel Xeon).", "r²SCAN+rVV10 single point of a slab in our DFT code, 6 runs (32 to 131 atoms): 66 to 731 s each on 16 vCPUs (AMD EPYC, Intel Xeon).", "r²SCAN+rVV10 relaxation of a slab in our DFT code (32 atoms): 97 s on 16 vCPUs (Intel Xeon).", "r²SCAN+rVV10 single point of a slab in our DFT code (32 atoms): 131 s on 16 vCPUs (Intel Xeon)."]}